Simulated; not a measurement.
{"series": "Pairs of Al on a site of Zr with a defect on a site of O in polar Hf0.5Zr0.5O2 with its cations ordered, at the charge 0", "what_changes": "the partner", "about": "These values are gathered from the members' own records, and the series may have further members that aren't given here. A pair of members is compared in the methods that have both. The methods disagree on it if two put it in opposite orders, each by more than any stated margin, and it's otherwise too close to tell if one is within that margin. Signs are counted likewise. A percentage is null where the mean size is within the margin. Agreement between methods doesn't show that they're right.", "quantities": [{"quantity": "the relaxation volume, in Å³", "methods_and_checks": ["Plane-wave PAW DFT, from supercells' stresses, with each method on its own lattice. Against measurements, and as a share of their mean size, HSE06 missed the volumes of 12 dopants in Si, Ge, GaAs and diamond by 20% on average, the pressure shifts of 16 levels in Si, Ge, GaAs and InP by 19%, and the traceless dipoles of 6 defects in Si and diamond by 26%, with every clear sign right. Most of those levels' shifts are largely the band's own. No other host was checked, and so no oxide or nitride."], "members": [{"member": "C on a site of O", "HSE06": 4.1, "DD-r²SCAN": 3.9, "r²SCAN": 3.9}, {"member": "F on a site of O", "HSE06": -1.7, "DD-r²SCAN": -2.3, "r²SCAN": -2.2}, {"member": "a vacancy of O", "HSE06": -7.1, "DD-r²SCAN": -7.5, "r²SCAN": -7.6}], "agreement": {"margin": 0.7, "all methods": {"on_each_member's_sign": {"agree": 3, "disagree": 0}, "on_each_pair's_order": {"agree": 3, "disagree": 0}}, "DD-r²SCAN against HSE06": {"on_each_member's_sign": {"agree": 3, "disagree": 0}, "on_each_pair's_order": {"agree": 3, "disagree": 0}, "mean_difference": -0.4, "mean_absolute_difference_as_percent_of_the_mean_size": 9.3, "mean_absolute_difference_in_changes_between_members_as_percent_of_their_mean_size": 3.6}, "r²SCAN against HSE06": {"on_each_member's_sign": {"agree": 3, "disagree": 0}, "on_each_pair's_order": {"agree": 3, "disagree": 0}, "mean_difference": -0.4, "mean_absolute_difference_as_percent_of_the_mean_size": 9.3, "mean_absolute_difference_in_changes_between_members_as_percent_of_their_mean_size": 2.7}}}]}